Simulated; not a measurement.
{"material": "P-4m2 AlInP₂(112) [zincblende (110)] on Pna2₁ MgGeN₂(010)", "family": "junctions of semiconductors and insulators", "design": {"substrate": "MgGeN2", "film": "AlInP2", "fit": 1}, "method": "One abrupt interface between two stoichiometric slabs in vacuum, at 0 K, with the film strained to the substrate. Indices are on the axes of each space group's standard setting. Each crystal was relaxed beforehand in r²SCAN+rVV10 in VASP. The learned potential PET-MAD ranked its faces and endings, and with D3 chose the arrangement, and but for magnetic metals and some other magnets set the film's thinning and inner displacements and each slab's far face, which DFT holds as they are. r²SCAN+rVV10 in our DFT code (PAW, 480 eV, dipole correction) relaxed up to 6 Å on each side of the interface, and the same atoms of each slab alone, for up to three pairs of endings. The values are those of the pair with the highest work of separation less the cost of its two cuts, which is the potential's less what the bare slabs gain in DFT. Band edges are those of the unstrained bulk crystals in HSE06, plus any spin–orbit shift from r²SCAN in VASP, lined up by the atoms' potentials in each slab's middle, and followed to the interface along any field there.", "check_against_measurements": {"summary": "The valence offsets were compared with published measurements on 103 pairs, whatever face was measured, and the conduction offsets on 40, many of them derived from measured gaps. They were 0.91 and 0.93 eV off (root mean square). Half of the valence offsets were within 0.38 eV, but 19 missed by over 1 eV, and the worst by 3.9 eV. Sorted afterwards, those with a face that is said to be made neutral by a partly filled plane, or with a warning of a field, did no better than predicting no change, and those with a gap of over 6 eV were about 1.2 eV off. The work and the dipole are unchecked. About a fifth of the library was added after this comparison: most of its magnets, ordered alloys and semimetals, every crystal of over 24 atoms, and those with Pr, Nd or a noble gas.", "properties": {"valence offset": {"bar": "missed, with a mean error in a change of 0.92 eV, against a bar of 0.35 and 1.76 for predicting no change", "least_change_taken_as_resolved": "0.95 eV"}, "conduction offset": {"bar": "missed, with a mean error in a change of 0.70 eV, against a bar of 0.35 and 1.42 for predicting no change", "least_change_taken_as_resolved": "0.95 eV"}}}, "warnings": ["AlInP₂ is a small ordered cell, which stands for a crystal whose mixed atoms are usually disordered. Its gap and band edges may differ from a random one's by a few tenths of an eV.", "Nothing tests how far the two crystals would react in time, or whether this interface could be grown. Other faces, endings or oxygen contents can give very different values."], "substrate": {"formula": "MgGeN2", "space_group": "Pna2_1", "lattice_lengths_A": [5.491, 6.593, 5.162], "face": "(010)", "cells_in_the_ending": 1, "outer_planes_before_relaxing": "MgGeN₂, MgGeN₂ at 1.8 Å", "on_the_relaxed_bare_face": "each element's outermost atom lies at a depth of 0.0 Å for N, 0.2 Å for Mg and 0.4 Å for Ge", "hse06_gap_eV": 4.17, "r2scan_rvv10_gap_without_spin_orbit_coupling_eV": 3.33, "spin_orbit_coupling_included": true, "bare_ionisation_energy_eV": 6.53, "bare_electron_affinity_eV": 2.37}, "film": {"formula": "AlInP2", "space_group": "P-4m2", "lattice_lengths_A": [4.0, 4.0, 5.688], "face": "(112)", "cells_in_the_ending": 1, "outer_planes_before_relaxing": "AlInP₂, AlInP₂ at 2.1 Å", "on_the_relaxed_bare_face": "each element's outermost atom lies at a depth of 0.0 Å for P, 0.7 Å for In and 0.8 Å for Al", "note": "The lattice lengths are the unstrained crystal's, and the bare levels the strained film's.", "hse06_gap_eV": 2.19, "r2scan_rvv10_gap_without_spin_orbit_coupling_eV": 1.84, "spin_orbit_coupling_included": true, "bare_ionisation_energy_eV": 5.7, "bare_electron_affinity_eV": 3.51}, "fit": "2 cells of AlInP₂(112) on 3 of MgGeN₂(010), with [1-10] along [100], in 85.0 Å² and 216 atoms; the film is strained by −2.9% and −3.5% in the plane and +2.5% along its normal", "values": {"valence_offset_eV": 1.42, "conduction_offset_eV": -0.56, "work_of_separation_J_per_m2": 1.49, "shortest_distance_across_A": 1.73, "interface_dipole_eV": 0.58, "alignment": "straddling (type I), with the lower conduction edge in AlInP₂ and the higher valence edge in AlInP₂"}, "standard_errors": {}, "definitions": {"valence_offset_eV": "The film's valence edge less the substrate's.", "conduction_offset_eV": "The film's conduction edge less the substrate's.", "work_of_separation_J_per_m2": "The energy to part the interface into two relaxed slabs, with the film still strained.", "shortest_distance_across_A": "The shortest distance between an atom of the substrate and one of the film.", "interface_dipole_eV": "How far joining raises the film's levels against the substrate's, from where a common vacuum level puts them."}, "search": ["the learned potential PET-MAD, with D3's dispersion, relaxed 64 placings of 2 pairs of endings, and has a work of separation of 1.50 J/m² for this one", "MgGeN₂ ends, before relaxing and in one cell of its face, in MgGeN₂, MgGeN₂ at 1.8 Å", "AlInP₂ ends, before relaxing and in one cell of its face, in AlInP₂, AlInP₂ at 2.1 Å", "AlInP₂'s indices are on its ordered cell's axes, and its (112) is the (110) face of its parent zincblende"], "other_endings": ["in the same DFT with MgGeN₂ ending in another arrangement of the same planes, which ranks 0.28 J/m² behind: valence offset +1.68 eV, conduction offset −0.30 eV, dipole +0.87 eV and work of separation 1.32 J/m², with a bare ionisation energy of 6.50 eV for MgGeN₂ and P–N nearest across (its joined cell's furthest atom, of Al, moved 2.73 Å; less sure, for a rearranged joined cell)"], "bonding": "shortest distance across 1.73 Å (P–N, the film's atom first); contacts within 1.17 times their covalent radii and 0.7 Å of both atoms' shortest: P–N 3.5 per nm² at 1.73–1.80 Å, Al–N 1.2 per nm² at 1.93 Å, In–N 1.2 per nm² at 2.22 Å, P–Mg 1.2 per nm² at 2.41 Å, Al–Ge 2.4 per nm² at 2.43–2.63 Å, In–Ge 1.2 per nm² at 2.56 Å", "structure": {"cell_A": [[0.0, 5.491, 0.0], [-15.485, 0.0, 0.0], [0.0, 0.0, 50.4]], "symbols": "N Ge Mg N N Mg Ge N N Ge Mg N N Mg Ge N N Ge Mg N N Mg Ge N N Ge Mg N N Mg Ge N N Ge Mg N N Mg Ge N N Ge Mg N N Mg Ge N N Ge Mg N N Mg Ge N N Ge Mg N N Mg Ge N N Ge Mg N N Mg Ge N N Ge Mg N N Mg Ge N N Ge Mg N N Mg Ge N N Ge Mg N N Mg Ge N N Ge Mg N N Mg Ge N N Ge Mg N N Mg Ge N N Ge Mg N N Mg Ge N N Ge Mg N N Mg Ge N N Ge Mg N N Mg Ge N N Ge Mg N N Mg Ge N P In Al P P In Al P P In Al P P In Al P P In Al P P In Al P P In Al P P In Al P P In Al P P In Al P P In Al P P In Al P P In Al P P In Al P P In Al P P In Al P P In Al P P In Al P", "substrate_atoms": 144, "positions_from_the_learned_potential_A": [[-7.24, 2.25, 6.79], [-7.86, 0.68, 7.23], [-5.24, 2.25, 6.95], [-9.62, 0.36, 7.07], [-7.04, 5.14, 8.47], [-7.75, 3.25, 8.52], [-5.18, 5.09, 8.58], [-9.85, 3.3, 8.69], [-9.84, 0.56, 10.1], [-5.21, 2.35, 10.21], [-7.74, 0.47, 10.27], [-7.06, 2.43, 10.33], [-9.64, 3.08, 11.75], [-5.16, 5.02, 11.86], [-7.78, 3.15, 11.87], [-7.25, 4.94, 11.99], [-7.25, 2.2, 13.4], [-7.78, 0.4, 13.51], [-5.16, 2.28, 13.53], [-9.64, 0.33, 13.63], [-7.06, 5.16, 15.05], [-7.74, 3.21, 15.15], [-5.2, 5.09, 15.17], [-9.84, 3.3, 15.29], [-9.84, 0.55, 16.69], [-5.2, 2.34, 16.81], [-7.74, 0.47, 16.83], [-7.06, 2.42, 16.93], [-9.64, 3.08, 18.34], [-5.16, 5.02, 18.45], [-7.78, 3.15, 18.47], [-7.25, 4.94, 18.58], [-7.25, 2.2, 19.99], [-7.78, 0.4, 20.1], [-5.16, 2.28, 20.12], [-9.64, 0.32, 20.24], [-7.04, 5.14, 21.61], [-7.77, 3.23, 21.73], [-5.2, 5.06, 21.71], [-9.85, 3.28, 21.93], [-9.78, 0.52, 23.26], [-5.2, 2.29, 23.33], [-7.7, 0.51, 23.34], [-7.03, 2.45, 23.46], [-9.45, 2.93, 25.0], [-5.09, 4.9, 24.9], [-7.52, 3.1, 25.14], [-7.21, 5.01, 25.08], [-2.08, 2.25, 6.79], [-2.7, 0.68, 7.23], [-0.08, 2.25, 6.95], [-4.45, 0.36, 7.07], [-1.88, 5.14, 8.47], [-2.59, 3.25, 8.52], [-0.02, 5.09, 8.58], [-4.69, 3.3, 8.69], [-4.67, 0.56, 10.1], [-0.05, 2.35, 10.21], [-2.58, 0.47, 10.27], [-1.9, 2.43, 10.33], [-4.48, 3.08, 11.75], [-0.0, 5.02, 11.86], [-2.62, 3.15, 11.87], [-2.09, 4.94, 11.99], [-2.09, 2.2, 13.4], [-2.62, 0.4, 13.51], [-0.0, 2.28, 13.53], [-4.48, 0.33, 13.63], [-1.9, 5.16, 15.05], [-2.58, 3.21, 15.15], [-0.04, 5.09, 15.17], [-4.67, 3.3, 15.29], [-4.67, 0.55, 16.69], [-0.04, 2.34, 16.81], [-2.58, 0.47, 16.83], [-1.9, 2.42, 16.93], [-4.48, 3.08, 18.34], [-0.0, 5.02, 18.45], [-2.62, 3.15, 18.47], [-2.09, 4.94, 18.58], [-2.09, 2.2, 19.99], [-2.62, 0.4, 20.1], [-0.0, 2.28, 20.12], [-4.47, 0.33, 20.21], [-1.89, 5.19, 21.64], [-2.54, 3.24, 21.73], [-0.03, 5.11, 21.76], [-4.63, 3.29, 21.88], [-4.69, 0.52, 23.22], [-0.03, 2.39, 23.39], [-2.62, 0.53, 23.39], [-1.91, 2.48, 23.52], [-4.53, 2.88, 25.0], [-0.23, 5.01, 24.99], [-2.61, 3.11, 25.12], [-2.47, 5.0, 25.23], [-12.4, 2.25, 6.79], [-13.03, 0.68, 7.23], [-10.4, 2.25, 6.95], [-14.78, 0.36, 7.07], [-12.2, 5.14, 8.47], [-12.92, 3.25, 8.52], [-10.34, 5.09, 8.58], [-15.01, 3.3, 8.69], [-15.0, 0.56, 10.1], [-10.37, 2.35, 10.21], [-12.9, 0.47, 10.27], [-12.23, 2.43, 10.33], [-14.8, 3.08, 11.75], [-10.32, 5.02, 11.86], [-12.94, 3.15, 11.87], [-12.42, 4.94, 11.99], [-12.42, 2.2, 13.4], [-12.94, 0.4, 13.51], [-10.32, 2.28, 13.53], [-14.8, 0.33, 13.63], [-12.22, 5.16, 15.05], [-12.9, 3.21, 15.15], [-10.36, 5.09, 15.17], [-15.0, 3.3, 15.29], [-15.0, 0.55, 16.69], [-10.36, 2.34, 16.81], [-12.9, 0.47, 16.83], [-12.22, 2.42, 16.93], [-14.8, 3.08, 18.34], [-10.32, 5.02, 18.45], [-12.94, 3.15, 18.47], [-12.42, 4.94, 18.58], [-12.42, 2.2, 19.99], [-12.94, 0.4, 20.1], [-10.32, 2.28, 20.12], [-14.79, 0.34, 20.23], [-12.24, 5.17, 21.68], [-12.9, 3.19, 21.79], [-10.39, 5.07, 21.76], [-15.02, 3.31, 21.83], [-15.05, 0.58, 23.31], [-10.34, 2.28, 23.44], [-12.92, 0.45, 23.56], [-12.18, 2.41, 23.61], [-14.76, 3.28, 24.77], [-10.13, 4.81, 24.86], [-12.97, 3.14, 25.16], [-12.15, 4.9, 25.3], [-3.64, 0.16, 43.61], [-1.58, 1.31, 42.86], [-5.52, 1.22, 42.84], [-7.34, 5.44, 43.4], [-5.57, 2.96, 41.3], [-3.56, 4.45, 41.35], [-7.41, 4.39, 41.28], [-9.28, 3.01, 41.06], [-7.48, 0.23, 39.29], [-5.46, 1.68, 39.14], [-1.61, 1.63, 39.13], [-3.46, 0.19, 39.1], [-1.68, 2.99, 37.22], [-7.4, 4.44, 37.12], [-3.54, 4.4, 37.11], [-5.39, 2.98, 37.01], [-3.6, 0.25, 35.16], [-1.58, 1.7, 35.06], [-5.46, 1.65, 35.06], [-7.31, 0.24, 34.96], [-5.53, 2.99, 33.11], [-3.51, 4.44, 33.01], [-7.39, 4.4, 33.0], [-9.24, 2.98, 32.9], [-7.44, 0.16, 30.94], [-5.48, 1.72, 30.91], [-1.63, 1.61, 31.03], [-3.49, 0.24, 30.8], [-1.67, 3.1, 29.26], [-7.33, 4.41, 28.66], [-3.49, 4.42, 28.79], [-5.3, 2.93, 28.65], [-3.36, 0.1, 26.66], [-9.56, 1.63, 26.78], [-5.37, 1.98, 26.48], [-7.28, 0.37, 26.54], [-11.38, 0.16, 43.61], [-9.33, 1.31, 42.86], [-13.26, 1.22, 42.84], [-15.09, 5.44, 43.4], [-13.31, 2.96, 41.3], [-11.3, 4.45, 41.35], [-15.15, 4.39, 41.28], [-1.54, 3.01, 41.06], [-15.23, 0.23, 39.29], [-13.2, 1.68, 39.14], [-9.35, 1.63, 39.13], [-11.2, 0.19, 39.1], [-9.42, 2.99, 37.22], [-15.14, 4.44, 37.12], [-11.28, 4.4, 37.11], [-13.13, 2.98, 37.01], [-11.35, 0.25, 35.16], [-9.32, 1.7, 35.06], [-13.2, 1.65, 35.06], [-15.05, 0.24, 34.96], [-13.27, 2.99, 33.11], [-11.25, 4.44, 33.01], [-15.13, 4.4, 33.0], [-1.49, 2.98, 32.9], [-15.22, 0.28, 31.15], [-13.16, 1.62, 31.05], [-9.26, 1.64, 30.93], [-11.11, 0.24, 30.81], [-9.36, 2.93, 28.91], [-15.14, 4.52, 29.0], [-11.22, 4.35, 28.88], [-13.11, 3.09, 29.07], [-11.66, 0.05, 26.82], [-1.6, 1.89, 27.15], [-13.17, 1.8, 27.18], [-15.05, 0.53, 27.07]], "relaxed_positions_A": [[-7.24, 2.25, 6.79], [-7.86, 0.68, 7.23], [-5.24, 2.25, 6.95], [-9.62, 0.36, 7.07], [-7.04, 5.14, 8.47], [-7.75, 3.25, 8.52], [-5.18, 5.09, 8.58], [-9.85, 3.3, 8.69], [-9.84, 0.56, 10.1], [-5.21, 2.35, 10.21], [-7.74, 0.47, 10.27], [-7.06, 2.43, 10.33], [-9.64, 3.08, 11.75], [-5.16, 5.02, 11.86], [-7.78, 3.15, 11.87], [-7.25, 4.94, 11.99], [-7.25, 2.2, 13.4], [-7.78, 0.4, 13.51], [-5.16, 2.28, 13.53], [-9.64, 0.33, 13.63], [-7.06, 5.16, 15.05], [-7.74, 3.21, 15.15], [-5.2, 5.09, 15.17], [-9.84, 3.3, 15.29], [-9.84, 0.55, 16.69], [-5.2, 2.34, 16.81], [-7.74, 0.47, 16.83], [-7.06, 2.42, 16.93], [-9.64, 3.08, 18.34], [-5.16, 5.02, 18.45], [-7.78, 3.15, 18.47], [-7.25, 4.94, 18.58], [-7.25, 2.2, 19.99], [-7.78, 0.4, 20.1], [-5.16, 2.28, 20.12], [-9.64, 0.32, 20.24], [-7.05, 5.15, 21.61], [-7.77, 3.23, 21.73], [-5.2, 5.06, 21.72], [-9.85, 3.28, 21.93], [-9.77, 0.51, 23.27], [-5.2, 2.29, 23.34], [-7.7, 0.53, 23.35], [-7.02, 2.46, 23.45], [-9.45, 2.92, 25.02], [-5.07, 4.92, 24.93], [-7.52, 3.14, 25.14], [-7.19, 5.03, 25.07], [-2.08, 2.25, 6.79], [-2.7, 0.68, 7.23], [-0.08, 2.25, 6.95], [-4.45, 0.36, 7.07], [-1.88, 5.14, 8.47], [-2.59, 3.25, 8.52], [-0.02, 5.09, 8.58], [-4.69, 3.3, 8.69], [-4.67, 0.56, 10.1], [-0.05, 2.35, 10.21], [-2.58, 0.47, 10.27], [-1.9, 2.43, 10.33], [-4.48, 3.08, 11.75], [-0.0, 5.02, 11.86], [-2.62, 3.15, 11.87], [-2.09, 4.94, 11.99], [-2.09, 2.2, 13.4], [-2.62, 0.4, 13.51], [-0.0, 2.28, 13.53], [-4.48, 0.33, 13.63], [-1.9, 5.16, 15.05], [-2.58, 3.21, 15.15], [-0.04, 5.09, 15.17], [-4.67, 3.3, 15.29], [-4.67, 0.55, 16.69], [-0.04, 2.34, 16.81], [-2.58, 0.47, 16.83], [-1.9, 2.42, 16.93], [-4.48, 3.08, 18.34], [-0.0, 5.02, 18.45], [-2.62, 3.15, 18.47], [-2.09, 4.94, 18.58], [-2.09, 2.2, 19.99], [-2.62, 0.4, 20.1], [-0.0, 2.28, 20.12], [-4.48, 0.33, 20.21], [-1.89, 5.19, 21.64], [-2.54, 3.24, 21.74], [-0.03, 5.1, 21.76], [-4.63, 3.29, 21.88], [-4.68, 0.52, 23.23], [-0.03, 2.39, 23.39], [-2.61, 0.52, 23.4], [-1.92, 2.47, 23.52], [-4.54, 2.87, 25.02], [-0.23, 5.01, 25.0], [-2.61, 3.08, 25.14], [-2.46, 4.97, 25.24], [-12.4, 2.25, 6.79], [-13.03, 0.68, 7.23], [-10.4, 2.25, 6.95], [-14.78, 0.36, 7.07], [-12.2, 5.14, 8.47], [-12.92, 3.25, 8.52], [-10.34, 5.09, 8.58], [-15.01, 3.3, 8.69], [-15.0, 0.56, 10.1], [-10.37, 2.35, 10.21], [-12.9, 0.47, 10.27], [-12.23, 2.43, 10.33], [-14.8, 3.08, 11.75], [-10.32, 5.02, 11.86], [-12.94, 3.15, 11.87], [-12.42, 4.94, 11.99], [-12.42, 2.2, 13.4], [-12.94, 0.4, 13.51], [-10.32, 2.28, 13.53], [-14.8, 0.33, 13.63], [-12.22, 5.16, 15.05], [-12.9, 3.21, 15.15], [-10.36, 5.09, 15.17], [-15.0, 3.3, 15.29], [-15.0, 0.55, 16.69], [-10.36, 2.34, 16.81], [-12.9, 0.47, 16.83], [-12.22, 2.42, 16.93], [-14.8, 3.08, 18.34], [-10.32, 5.02, 18.45], [-12.94, 3.15, 18.47], [-12.42, 4.94, 18.58], [-12.42, 2.2, 19.99], [-12.94, 0.4, 20.1], [-10.32, 2.28, 20.12], [-14.8, 0.34, 20.22], [-12.24, 5.17, 21.68], [-12.91, 3.19, 21.8], [-10.39, 5.07, 21.77], [-15.02, 3.31, 21.83], [-15.04, 0.57, 23.3], [-10.34, 2.28, 23.46], [-12.92, 0.44, 23.58], [-12.18, 2.4, 23.61], [-14.77, 3.28, 24.76], [-10.11, 4.82, 24.89], [-12.98, 3.14, 25.18], [-12.13, 4.89, 25.31], [-3.64, 0.14, 43.66], [-1.59, 1.29, 42.91], [-5.52, 1.2, 42.89], [-7.35, 5.42, 43.45], [-5.57, 2.94, 41.35], [-3.56, 4.43, 41.39], [-7.41, 4.37, 41.33], [-9.28, 2.99, 41.11], [-7.49, 0.21, 39.34], [-5.46, 1.66, 39.18], [-1.62, 1.61, 39.18], [-3.46, 0.17, 39.15], [-1.68, 2.97, 37.26], [-7.4, 4.42, 37.17], [-3.54, 4.38, 37.16], [-5.39, 2.96, 37.06], [-3.61, 0.23, 35.21], [-1.58, 1.68, 35.11], [-5.46, 1.63, 35.1], [-7.31, 0.22, 35.01], [-5.53, 2.97, 33.16], [-3.51, 4.42, 33.06], [-7.39, 4.38, 33.05], [-9.24, 2.96, 32.95], [-7.45, 0.14, 30.99], [-5.48, 1.69, 30.95], [-1.63, 1.59, 31.07], [-3.49, 0.21, 30.84], [-1.66, 3.08, 29.3], [-7.33, 4.39, 28.71], [-3.48, 4.39, 28.82], [-5.3, 2.92, 28.7], [-3.36, 0.07, 26.68], [-9.56, 1.62, 26.81], [-5.53, 2.08, 26.48], [-7.28, 0.36, 26.59], [-11.38, 0.14, 43.66], [-9.33, 1.29, 42.91], [-13.27, 1.2, 42.89], [-15.09, 5.42, 43.45], [-13.31, 2.94, 41.35], [-11.31, 4.43, 41.39], [-15.16, 4.37, 41.33], [-1.54, 2.99, 41.11], [-15.23, 0.21, 39.34], [-13.21, 1.66, 39.18], [-9.36, 1.61, 39.18], [-11.21, 0.17, 39.15], [-9.43, 2.97, 37.26], [-15.14, 4.42, 37.17], [-11.28, 4.38, 37.16], [-13.13, 2.96, 37.06], [-11.35, 0.23, 35.21], [-9.33, 1.68, 35.11], [-13.21, 1.63, 35.1], [-15.06, 0.22, 35.01], [-13.27, 2.97, 33.16], [-11.25, 4.42, 33.06], [-15.13, 4.38, 33.05], [-1.5, 2.96, 32.95], [-15.23, 0.26, 31.19], [-13.17, 1.62, 31.09], [-9.27, 1.62, 30.98], [-11.13, 0.22, 30.86], [-9.38, 2.9, 28.96], [-15.14, 4.52, 29.02], [-11.22, 4.34, 28.92], [-13.12, 3.08, 29.11], [-11.65, 0.06, 26.84], [-1.64, 1.88, 27.17], [-13.17, 1.81, 27.21], [-15.06, 0.53, 27.08]], "largest_force_eV_per_A": 0.039}, "run_times": ["structure search with the learned potential PET-MAD and D3 (216 atoms): 806 s on 16 vCPUs (AMD EPYC).", "r²SCAN+rVV10 potentials and edges of a bulk crystal in our DFT code, 2 runs (4 to 16 atoms): 5 to 9 s each on 16 vCPUs (AMD EPYC).", "HSE06 band edges of a bulk crystal in our DFT code, 2 runs (4 to 16 atoms): 7 to 14 s each on 16 vCPUs (AMD EPYC).", "r²SCAN+rVV10 relaxation of a slab in our DFT code, 5 runs (72 to 216 atoms): 71 to 3,765 s each on 16 vCPUs (AMD EPYC, Intel Xeon).", "r²SCAN+rVV10 single point of a slab in our DFT code, 5 runs (72 to 216 atoms): 42 to 421 s each on 16 vCPUs (Intel Xeon)."]}